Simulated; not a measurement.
{"title": "Diffusion of Ge through Nb₄N₃, as an interstitial", "series": ["Ge in conducting nitrides, between the sites", "Guests in Nb₄N₃, between the sites"], "method": "Plane-wave PAW DFT in our DFT code, in a neutral periodic cell of the ideal crystal, of fixed size, at 0 K, with no zero-point energy or spin–orbit coupling. The learned potentials PET-MAD-S 1.6 and PET-OMat-S 1.0 proposed starting structures, and give none of the values. r²SCAN relaxed them with quicker settings: a 2×2×2 k-mesh, a smearing of 0.2 eV, coarser grids, larger cores for a host's late metals, and plane waves that fade out around 390 eV. r²SCAN's energies are single points at those structures, on a 6×6×6 mesh (interpolated from a coarser one) with that cutoff at 510 eV and a search for lower electronic and magnetic states, and are extrapolated from a smearing of 0.1 eV to none. PBEsol, RPBE and optB86b-vdW gave single points on the coarse mesh, with spin only where r²SCAN has moments and with those structures stretched to each one's own lattice, and take r²SCAN's correction for the mesh.", "search": "As the barrier was high, each potential first led a narrow search of its own. Since a low form had been set aside, a wider search let a displaced atom go about 6.1 Å from the guest, in place of 4.7. That one isn't kept. In the one that is, the potential found 25 forms and tried 94 paths between them. Over all the searches, r²SCAN made 66 relaxations, screened the saddles that could matter by single points, and made 33 climbing-image elastic bands, from bent starts. No saddle's vibrations were calculated. The search lets the guest push out a host atom that stays near, but adds no other defect to the ideal crystal. This is diffusion through the perfect lattice, while in a real film grain boundaries are often much faster.", "definitions": "The migration barrier is the highest saddle of the lowest path found on which the guest can travel without end, over the defect's lowest form. The highest saddle over the guest's own element is the solution energy plus the barrier. The guest comes from diamond-cubic Ge. A relaxation volume is by how much the defect would swell the crystal at a fixed shape (which the bulk modulus also assumes), and directions are on the conventional cell's three axes.", "known_errors": "Interstitials' barriers in compounds haven't been checked against measurements. In tests, a final mesh 1.6 times as dense moved 9 barriers by 0.01 eV on average (0.4% of their size, and 0.03 eV at most), and 21 vacancies' formation energies by 0.03 eV on average (1.4% of their size, and 0.13 eV at most). Cells of twice the size moved 14 barriers by 0.09 eV on average (3.0% of their size, and 0.39 eV at most), and 12 vacancies' formation energies by 0.07 eV on average (2.3% of their size, and 0.29 eV at most). VASP in our DFT code's place moved 7 barriers by 0.01 eV on average (0.3% of their size, and 0.02 eV at most), and 4 vacancies' formation energies by 0.01 eV on average (0.3% of their size, and 0.02 eV at most). The search can miss a lower path or form. Of 53 routes that a test searched again, twice as hard and with other potentials, 4 ended with a saddle or a resting form over 0.1 eV lower, and 2 with one that much higher, by up to 23% of the barrier. ", "host": {"name": "Nb₄N₃", "structure": "Nb₄N₃ type, which is rock salt with ordered vacancies on a quarter of the nitrogen sites", "space_group": "I4/mmm (139)", "r²SCAN lattice constants, Å": [4.396, 4.396, 8.615], "r²SCAN bulk modulus, GPa": 299, "supercell": "112 sites, at least 12.31 Å from their images", "formation energy, eV per atom": {"r²SCAN": -1.13, "PBEsol": -1.17, "RPBE": -0.84, "optB86b-vdW": -1.16}, "r²SCAN mean Bader charges, e": {"Nb": 1.36, "N": -1.82}, "r²SCAN chemical potentials, in eV from the pure elements'": {"Nb-rich (where N vacancies cost nothing)": {"Nb": -0.1, "N": -2.51}, "N-rich (where Nb vacancies cost nothing)": {"Nb": -1.73, "N": -0.34}}}, "values": {"migration barrier, eV": {"r²SCAN": 3.97, "PBEsol": 4.05, "RPBE": 3.74, "optB86b-vdW": 4.0}, "solution energy, eV": {"r²SCAN": 3.74, "PBEsol": 3.38, "RPBE": 3.61, "optB86b-vdW": 3.4}, "highest saddle over the guest's own element, eV": {"r²SCAN": 7.71, "PBEsol": 7.44, "RPBE": 7.35, "optB86b-vdW": 7.4}, "directions": "That barrier is for travel within the (0 0 1) plane or any equivalent.", "migration barrier in all three dimensions (an upper bound), eV": {"r²SCAN": 5.81, "PBEsol": 6.18, "RPBE": 5.33, "optB86b-vdW": 6.06}, "agreement": "r²SCAN, PBEsol, RPBE and optB86b-vdW put the migration barrier from 3.74 to 4.05 eV, a spread of 8% of r²SCAN's value."}, "rates": {"about": "Each is log₁₀ of a rate in s⁻¹, as ν exp(−E/kT) with that functional's energy. ν is 4.5 THz, the frequency in a sine-shaped well of the limiting hop's r²SCAN height, length and mass. That leaves out the entropy and the number of equivalent hops, which can add two or more decades, and an error of 0.1 eV is 0.75 decades at 400 °C.", "one interstitial's passages over the highest saddle": {"100 °C": {"r²SCAN": -41.0, "PBEsol": -42.1, "RPBE": -37.9, "optB86b-vdW": -41.3}, "400 °C": {"r²SCAN": -17.1, "PBEsol": -17.7, "RPBE": -15.4, "optB86b-vdW": -17.3}, "800 °C": {"r²SCAN": -6.0, "PBEsol": -6.4, "RPBE": -4.9, "optB86b-vdW": -6.1}}}, "the lowest form, in r²SCAN": {"form": "The guest lies off the sites, 2.08 Å from the nearest.", "guest's nearest atoms' distances, Å": {"Nb": [2.39, 2.39, 2.44, 2.44, 2.44, 2.44], "N": [3.1, 3.1, 3.1]}, "guest's Bader charge, e": -0.99, "guest's Bader volume, Å³": 15.6, "guest's moment, μB": 0.0, "relaxation volume, Å³": 14.9, "atoms around the guest (x y z from it, Å)": "Nb -0.02 -0.03 -2.38; Nb -0.01 0.01 2.39; Nb 2.44 0.00 0.00; Nb 0.00 2.44 0.00; Nb 0.00 -2.44 0.00; Nb -2.44 0.00 0.00; N 2.21 0.00 2.17; N 0.00 2.21 -2.17; N 2.21 0.00 -2.17; N 0.00 2.22 2.17; N 0.00 -2.22 2.17; N -2.22 0.00 2.17; N 0.00 -2.23 -2.17; N -2.23 0.00 -2.17; N 2.21 2.21 0.00; N 2.21 -2.21 0.00; N -2.22 2.21 0.00; N -2.22 -2.21 0.00"}, "the highest saddle, in r²SCAN": {"on a hop in which": "the guest moves 3.22 Å", "guest's nearest atoms' distances, Å": {"Nb": [2.24, 2.25, 2.57, 2.57, 2.61, 2.61], "N": [2.75, 2.75, 2.85, 2.85]}, "guest's Bader charge, e": -0.85, "guest's Bader volume, Å³": 15.7, "guest's moment, μB": 0.0, "relaxation volume, Å³": 19.3, "atoms around the guest (x y z from it, Å)": "Nb -1.76 -1.38 0.00; Nb 1.56 1.62 0.00; Nb 1.09 -0.97 2.11; Nb 1.09 -0.97 -2.12; Nb -1.00 1.12 2.14; Nb -1.00 1.12 -2.14; N -1.20 -1.11 2.21; N -1.20 -1.11 -2.21; N 1.27 1.27 2.21; N 1.27 1.27 -2.21; Nb 1.07 -3.10 0.00; Nb 3.29 -1.03 0.00; Nb -3.26 1.17 0.00"}, "path": {"about": "Energies here are r²SCAN's with the quicker settings, over form A, which is the lowest with the final ones. These hops can be repeated without end, and each round advances the guest by 6.22 Å along [1 1 0] on average.", "forms": {"A": {"energy, eV": 0.0, "form": "The guest lies off the sites, 2.08 Å from the nearest."}, "B": {"energy, eV": 1.42, "form": "The guest lies off the sites, 2.08 Å from the nearest. Empty or shared site: N (3.2 Å from the guest). An atom of N (4.6 Å from the guest) lies off the sites, 2.16 Å from an atom of Nb."}, "C": {"energy, eV": 0.79, "form": "The guest is on a site of N, 0.03 Å from its centre. An atom of N (3.3 Å from the guest) lies off the sites, 2.15 Å from an atom of Nb."}}, "hops": [{"from": "A", "to": "B", "in which": "an atom of N moves 3.21 Å", "top, eV": 3.8}, {"from": "B", "to": "C", "in which": "the guest moves 3.22 Å", "top, eV": 3.98}, {"from": "C", "to": "B", "in which": "the guest moves 3.22 Å", "top, eV": 3.98}, {"from": "B", "to": "A", "in which": "an atom of N moves 3.21 Å", "top, eV": 3.8}]}, "run_times": ["r²SCAN relaxation of the perfect supercell, in our DFT code (112 atoms): 61 s on 16 vCPUs (AMD EPYC).", "r²SCAN single points at the full cutoff, on the fine mesh with a search for lower electronic states, and on the coarse mesh, in our DFT code (112 atoms): 877 s on 16 vCPUs (AMD EPYC).", "single points in PBEsol, RPBE, optB86b-vdW, in our DFT code (112 atoms): 143 s on 8 vCPUs (AMD EPYC).", "relaxations of a reference crystal or molecule in each functional, in our DFT code, 8 runs (1 to 8 atoms): 7 to 106 s each on 8 vCPUs (AMD EPYC).", "a search for forms and paths with the learned potential PET-OMat-S 1.0, which only proposes structures, 2 runs (113 atoms): 1,349 to 1,723 s each on 8 vCPUs (AMD EPYC, Intel Xeon).", "a stretch of the search for the lowest path, which is many r²SCAN relaxations and elastic bands, in our DFT code, 3 runs (113 atoms): 157 to 671 s each on one H100.", "a search for forms and paths with the learned potential PET-MAD-S 1.6, which only proposes structures (113 atoms): 5,506 s on 8 vCPUs (AMD EPYC).", "r²SCAN single points at the full cutoff, on the fine mesh with a search for lower electronic states, and on the coarse mesh, in our DFT code, 4 runs (113 atoms): 40 to 44 s each on one H100.", "single points in PBEsol, RPBE, optB86b-vdW, in our DFT code (113 atoms): 22 s on one H100."]}